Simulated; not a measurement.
{"material": "amorphous Si₄₈Sr₄₇Ti₅ oxynitride with 39% N", "family": "silicate, aluminate and oxynitride glasses", "design": {"Al": 0, "Mg": 0, "Sr": 47, "La": 0, "Y": 0, "Sc": 0, "Ta": 0, "Ti": 5, "nitrogen": 39}, "nominal_atomic_percent": {"Si": 21.05, "Sr": 20.61, "Ti": 2.19, "O": 34.25, "N": 21.9}, "method": "One small cell of this glass, which a learned potential quenched from the melt. r²SCAN in the DFT code relaxed the atoms without spin, in a cell whose volume the potential had set, and HSE06 was run on the result. A gap lies between a cell's highest filled and lowest empty levels at Γ, so tail and defect states count. The formation energy is from the elements' crystals and O₂ and N₂ molecules, with no correction. The quench is many orders of magnitude faster than any real melt's, and the glass has no hydrogen or pores, so a deposited film may be denser or lighter. This composition may crystallise, unmix or lose nitrogen when it is really melted.", "check_against_measurements": "None of these values has been checked against measurements.", "atoms_in_the_cell": {"N": 18, "O": 28, "Si": 17, "Sr": 17, "Ti": 2}, "shows_crystalline_order": false, "formation_energy_ev_per_atom": -2.365, "r2scan_gap_ev": 2.653, "hse06_gap_ev": 3.707, "relaxation": {"converged": true, "steps": 7, "energy_change_ev": -0.152, "largest_force_left_ev_per_angstrom": 0.047}, "structure_from_the_learned_potential": {"cubic_cell_side_angstrom": 10.707, "positions_angstrom": {"N": [[2.043, 0.037, 4.957], [5.505, 8.059, 8.212], [4.974, 3.179, 1.581], [2.075, 9.344, 2.458], [6.473, 1.862, 3.265], [8.477, 7.65, 7.956], [3.77, 2.709, 4.01], [4.697, 8.541, 2.136], [1.833, 3.592, 1.735], [5.265, 6.976, 10.67], [10.434, 2.038, 0.342], [3.665, 8.819, 6.101], [7.771, 3.05, 0.801], [8.315, 1.893, 9.01], [10.392, 9.539, 3.899], [6.712, 5.531, 8.624], [6.6, 8.677, 6.003], [0.976, 1.196, 2.898]], "O": [[8.736, 4.238, 5.772], [1.13, 2.884, 5.563], [0.152, 7.481, 2.035], [9.4, 7.052, 4.24], [4.122, 5.897, 2.205], [8.187, 0.322, 0.51], [5.699, 1.061, 8.656], [0.83, 6.59, 7.2], [3.755, 0.676, 6.865], [4.232, 0.449, 2.677], [1.141, 4.12, 8.162], [2.375, 5.191, 4.142], [10.021, 3.289, 2.699], [1.603, 9.903, 7.607], [3.933, 5.813, 8.645], [4.934, 6.473, 5.782], [7.515, 10.015, 8.435], [2.572, 7.338, 0.759], [9.484, 5.182, 8.565], [4.898, 3.058, 7.154], [3.535, 10.235, 0.285], [3.373, 2.168, 9.113], [7.037, 4.6, 3.029], [0.858, 6.097, 9.852], [7.303, 1.174, 6.492], [0.818, 9.087, 10.66], [8.463, 8.603, 2.18], [8.41, 6.59, 10.517]], "Si": [[9.72, 8.201, 3.128], [5.376, 6.507, 9.046], [3.648, 9.852, 1.862], [7.305, 0.936, 8.085], [0.478, 2.49, 1.866], [8.207, 6.246, 8.912], [2.7, 10.154, 6.424], [0.405, 5.553, 8.392], [5.059, 7.957, 6.488], [4.187, 7.195, 1.193], [7.114, 8.599, 7.625], [4.354, 1.766, 7.919], [8.701, 1.821, 10.698], [1.348, 8.329, 1.265], [1.119, 10.323, 3.548], [6.725, 3.249, 2.138], [4.81, 1.998, 2.809]], "Sr": [[2.438, 7.871, 8.904], [8.782, 0.742, 2.844], [7.54, 6.275, 5.634], [6.611, 3.267, 5.366], [2.653, 4.296, 10.148], [1.623, 0.611, 9.893], [6.936, 6.721, 1.866], [5.566, 10.65, 4.986], [6.058, 3.429, 9.757], [9.168, 8.908, 10.444], [9.887, 2.9, 7.268], [10.592, 4.825, 4.381], [3.246, 7.405, 4.078], [9.845, 4.802, 0.62], [5.84, 9.824, 10.437], [3.092, 4.639, 6.511], [10.364, 8.569, 6.363]], "Ti": [[2.046, 1.918, 4.417], [3.229, 4.252, 2.779]]}}, "structure_relaxed_by_dft": {"cubic_cell_side_angstrom": 10.707, "positions_angstrom": {"N": [[2.013, 0.009, 4.967], [5.51, 8.038, 8.194], [4.994, 3.208, 1.571], [2.074, 9.362, 2.436], [6.474, 1.847, 3.252], [8.459, 7.637, 7.947], [3.738, 2.714, 3.97], [4.695, 8.546, 2.141], [1.794, 3.613, 1.75], [5.274, 7.027, 10.666], [10.437, 2.031, 0.347], [3.646, 8.812, 6.119], [7.8, 3.035, 0.818], [8.309, 1.891, 9.002], [10.382, 9.524, 3.904], [6.705, 5.525, 8.637], [6.592, 8.719, 6.003], [0.945, 1.199, 2.926]], "O": [[8.744, 4.222, 5.781], [1.139, 2.891, 5.555], [0.162, 7.483, 2.034], [9.402, 7.03, 4.228], [4.137, 5.906, 2.193], [8.201, 0.307, 0.511], [5.692, 1.05, 8.638], [0.784, 6.685, 7.27], [3.75, 0.684, 6.848], [4.219, 0.454, 2.667], [1.143, 4.184, 8.1], [2.389, 5.186, 4.147], [9.99, 3.264, 2.704], [1.594, 9.932, 7.626], [3.927, 5.81, 8.651], [4.953, 6.503, 5.763], [7.522, 10.009, 8.444], [2.578, 7.357, 0.749], [9.479, 5.196, 8.581], [4.913, 3.046, 7.12], [3.557, 10.232, 0.277], [3.363, 2.173, 9.092], [7.046, 4.586, 3.033], [0.867, 6.072, 9.87], [7.328, 1.156, 6.491], [0.808, 9.085, 10.651], [8.472, 8.573, 2.183], [8.401, 6.598, 10.536]], "Si": [[9.728, 8.179, 3.122], [5.371, 6.5, 9.05], [3.656, 9.857, 1.857], [7.305, 0.928, 8.084], [0.459, 2.495, 1.873], [8.195, 6.24, 8.933], [2.692, 10.156, 6.431], [0.393, 5.586, 8.407], [5.063, 7.976, 6.474], [4.186, 7.203, 1.193], [7.103, 8.609, 7.622], [4.356, 1.771, 7.904], [8.708, 1.808, 10.692], [1.35, 8.328, 1.258], [1.112, 10.313, 3.541], [6.735, 3.248, 2.13], [4.804, 2.012, 2.785]], "Sr": [[2.438, 7.868, 8.897], [8.791, 0.753, 2.838], [7.561, 6.256, 5.675], [6.644, 3.259, 5.35], [2.639, 4.299, 10.15], [1.656, 0.624, 9.934], [6.939, 6.69, 1.897], [5.577, 10.681, 4.975], [6.098, 3.396, 9.763], [9.17, 8.91, 10.445], [9.892, 2.907, 7.281], [10.604, 4.785, 4.381], [3.246, 7.384, 4.065], [9.852, 4.817, 0.665], [5.816, 9.754, 10.44], [3.117, 4.622, 6.493], [10.355, 8.59, 6.349]], "Ti": [[2.035, 1.89, 4.437], [3.214, 4.256, 2.772]]}}, "run_times": ["a learned potential's quench at 7 K/ps in LAMMPS, 4 melts to a run, 4 runs (401 to 402 atoms): 2,554 to 3,685 s each on 4 vCPUs (AMD EPYC).", "a learned potential's quench of 6 small cells in LAMMPS (82 atoms): 161 s on 4 vCPUs (AMD EPYC).", "r²SCAN relaxation, 6 runs (82 atoms): 32 to 178 s each on 16 vCPUs (Intel Xeon).", "r²SCAN single point, 6 runs (82 atoms): 9 to 24 s each on 16 vCPUs (Intel Xeon).", "HSE06 single point, 6 runs (82 atoms): 24 to 58 s each on 16 vCPUs (Intel Xeon)."]}